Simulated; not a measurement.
{"series": "added HX (9.7 per nm², or 3/2 for each (1×1) cell of the unreconstructed face), on bare AlN(10-10)", "what_changes": "the halogen X", "about": "These values are gathered from the members' own records, and the series may have further members that aren't given here. A pair of members is compared in the methods that have both. The methods disagree on it if two put it in opposite orders, each by more than any stated margin, and it's otherwise too close to tell if one is within that margin. Signs are counted likewise. A percentage is null where the mean size is within the margin. Agreement between methods doesn't show that they're right.", "quantities": [{"quantity": "the mean energy of HX(g) → HX(surface, split or whole), in eV", "methods_and_checks": ["r²SCAN+rVV10, on the lowest structures that a search on learned potentials and DFT's relaxations found. A mean or a change counts from the starting surface. RPBE, rev-vdW-DF2 and HSE06 are single points on the r²SCAN+rVV10 structures and lattice, and of those only rev-vdW-DF2 has dispersion. The cell keeps the untreated lattice, so a modified layer can be strained. Energies have no zero-point, thermal or spin–orbit terms, and none is a barrier. These values haven't been checked against measurements."], "members": [{"member": "F", "note": "Back bonds broken in the cell: 6. Added atoms that lie beneath a neighbour, other than H on N, O or a halogen: 2. Atoms other than H, N, O, S and halogens that lie over 1.2 Å from the starting places that they best match: 1 Al (up to 3.2 Å; 1 lifted by over 1.5 Å, and at most 2.8). Still whole: 0 of the 9 HF. New bonds among the surface's own atoms: 2 Al–N. Formed, and still on the surface: 1 NH₃ (1 bonded to an atom of the surface).", "r²SCAN+rVV10": -2.82, "RPBE": -2.3, "rev-vdW-DF2": -2.6, "HSE06": -2.59}, {"member": "Cl", "note": "Back bonds broken in the cell: 3. Added atoms that lie beneath a neighbour, other than H on N, O or a halogen: 2. Atoms other than H, N, O, S and halogens that lie over 1.2 Å from the starting places that they best match: 1 Al (up to 6.2 Å; 1 lifted by over 1.5 Å, and at most 4.4). Still whole: 1 of the 9 HCl.", "r²SCAN+rVV10": -2.34, "RPBE": -1.78, "rev-vdW-DF2": -2.17, "HSE06": -2.11}, {"member": "Br", "note": "Back bonds broken in the cell: 3. Added atoms that lie beneath a neighbour, other than H on N, O or a halogen: 1. Atoms other than H, N, O, S and halogens that lie over 1.2 Å from the starting places that they best match: 1 Al (up to 5.6 Å; 1 lifted by over 1.5 Å, and at most 4.9). Still whole: 1 of the 9 HBr.", "r²SCAN+rVV10": -2.3, "RPBE": -1.71, "rev-vdW-DF2": -2.12, "HSE06": -2.06}], "agreement": {"margin": 0.03, "all methods": {"on_each_member's_sign": {"agree": 3, "disagree": 0}, "on_each_pair's_order": {"agree": 3, "disagree": 0}}, "RPBE against r²SCAN+rVV10": {"on_each_member's_sign": {"agree": 3, "disagree": 0}, "on_each_pair's_order": {"agree": 3, "disagree": 0}, "mean_difference": 0.557, "mean_absolute_difference_as_percent_of_the_mean_size": 22.4, "mean_absolute_difference_in_changes_between_members_as_percent_of_their_mean_size": 13.5}, "rev-vdW-DF2 against r²SCAN+rVV10": {"on_each_member's_sign": {"agree": 3, "disagree": 0}, "on_each_pair's_order": {"agree": 3, "disagree": 0}, "mean_difference": 0.19, "mean_absolute_difference_as_percent_of_the_mean_size": 7.6, "mean_absolute_difference_in_changes_between_members_as_percent_of_their_mean_size": 9.6}, "HSE06 against r²SCAN+rVV10": {"on_each_member's_sign": {"agree": 3, "disagree": 0}, "on_each_pair's_order": {"agree": 3, "disagree": 0}, "mean_difference": 0.233, "mean_absolute_difference_as_percent_of_the_mean_size": 9.4, "mean_absolute_difference_in_changes_between_members_as_percent_of_their_mean_size": 1.9}}}, {"quantity": "the rise of the vacuum level over the slab's inside, in eV", "methods_and_checks": ["r²SCAN+rVV10, on the lowest structures that a search on learned potentials and DFT's relaxations found. A mean or a change counts from the starting surface. RPBE, rev-vdW-DF2 and HSE06 are single points on the r²SCAN+rVV10 structures and lattice, and of those only rev-vdW-DF2 has dispersion. The cell keeps the untreated lattice, so a modified layer can be strained. Energies have no zero-point, thermal or spin–orbit terms, and none is a barrier. These values haven't been checked against measurements. A rebuilt layer's shift of levels depends on the structure that its search ended in, which all the methods share. In 76 such layers a second search moved it by a mean 22% (0.24 eV) in r²SCAN+rVV10, and by up to 2 eV, with a change of sign. It moved 78 plain overlayers' shifts by a mean 4%, and seven of those by 0.05 to 0.5 eV."], "members": [{"member": "F", "r²SCAN+rVV10": 1.11, "RPBE": 1.12, "rev-vdW-DF2": 1.0, "HSE06": 1.27}, {"member": "Cl", "r²SCAN+rVV10": 2.83, "RPBE": 2.82, "rev-vdW-DF2": 2.63, "HSE06": 2.97}, {"member": "Br", "r²SCAN+rVV10": 2.65, "RPBE": 2.61, "rev-vdW-DF2": 2.43, "HSE06": 2.78}], "agreement": {"margin": 0.03, "all methods": {"on_each_member's_sign": {"agree": 3, "disagree": 0}, "on_each_pair's_order": {"agree": 3, "disagree": 0}}, "RPBE against r²SCAN+rVV10": {"on_each_member's_sign": {"agree": 3, "disagree": 0}, "on_each_pair's_order": {"agree": 3, "disagree": 0}, "mean_difference": -0.0133, "mean_absolute_difference_as_percent_of_the_mean_size": 0.9, "mean_absolute_difference_in_changes_between_members_as_percent_of_their_mean_size": 2.9}, "rev-vdW-DF2 against r²SCAN+rVV10": {"on_each_member's_sign": {"agree": 3, "disagree": 0}, "on_each_pair's_order": {"agree": 3, "disagree": 0}, "mean_difference": -0.177, "mean_absolute_difference_as_percent_of_the_mean_size": 8.0, "mean_absolute_difference_in_changes_between_members_as_percent_of_their_mean_size": 6.4}, "HSE06 against r²SCAN+rVV10": {"on_each_member's_sign": {"agree": 3, "disagree": 0}, "on_each_pair's_order": {"agree": 3, "disagree": 0}, "mean_difference": 0.143, "mean_absolute_difference_as_percent_of_the_mean_size": 6.5, "mean_absolute_difference_in_changes_between_members_as_percent_of_their_mean_size": 1.7}}}, {"quantity": "the energy to take off AlX₃(g), in eV", "methods_and_checks": ["r²SCAN+rVV10. Each value is one local removal from the lowest structure that a search found, with ligands from within 5 Å. What stays behind was only relaxed, so a value is an upper bound, and can jump by several eV between members with the atom that was within reach and how well its hole heals. All the methods share those structures, so their agreement doesn't make such a jump a trend in etching. None has been checked against a measurement. RPBE, rev-vdW-DF2 and HSE06 are single points on the r²SCAN+rVV10 structures and lattice, and of those only rev-vdW-DF2 has dispersion. The cell keeps the untreated lattice, so a modified layer can be strained. Energies have no zero-point, thermal or spin–orbit terms, and none is a barrier."], "members": [{"member": "F", "note": "Bonds cut: 1 Al–N and 2 Al–F. It had 3 of its 3 ligands already.", "r²SCAN+rVV10": 2.67, "RPBE": 1.73, "rev-vdW-DF2": 2.32, "HSE06": 2.23}, {"member": "Cl", "note": "Bonds cut: 1 Al–Cl. It had 3 of its 3 ligands already.", "r²SCAN+rVV10": 0.85, "RPBE": -0.12, "rev-vdW-DF2": 0.74, "HSE06": 0.33}], "agreement": {"margin": 0.03, "all methods": {"on_each_member's_sign": {"agree": 1, "disagree": 1}, "on_each_pair's_order": {"agree": 1, "disagree": 0}}, "RPBE against r²SCAN+rVV10": {"on_each_member's_sign": {"agree": 1, "disagree": 1}, "on_each_pair's_order": {"agree": 1, "disagree": 0}, "mean_difference": -0.955, "mean_absolute_difference_as_percent_of_the_mean_size": 54.3, "mean_absolute_difference_in_changes_between_members_as_percent_of_their_mean_size": 1.6}, "rev-vdW-DF2 against r²SCAN+rVV10": {"on_each_member's_sign": {"agree": 2, "disagree": 0}, "on_each_pair's_order": {"agree": 1, "disagree": 0}, "mean_difference": -0.23, "mean_absolute_difference_as_percent_of_the_mean_size": 13.1, "mean_absolute_difference_in_changes_between_members_as_percent_of_their_mean_size": 13.2}, "HSE06 against r²SCAN+rVV10": {"on_each_member's_sign": {"agree": 2, "disagree": 0}, "on_each_pair's_order": {"agree": 1, "disagree": 0}, "mean_difference": -0.48, "mean_absolute_difference_as_percent_of_the_mean_size": 27.3, "mean_absolute_difference_in_changes_between_members_as_percent_of_their_mean_size": 4.4}}}, {"quantity": "the energy to take off NH₃(g), in eV", "methods_and_checks": ["r²SCAN+rVV10. Each value is one local removal from the lowest structure that a search found, with ligands from within 5 Å. What stays behind was only relaxed, so a value is an upper bound, and can jump by several eV between members with the atom that was within reach and how well its hole heals. All the methods share those structures, so their agreement doesn't make such a jump a trend in etching. None has been checked against a measurement. RPBE, rev-vdW-DF2 and HSE06 are single points on the r²SCAN+rVV10 structures and lattice, and of those only rev-vdW-DF2 has dispersion. The cell keeps the untreated lattice, so a modified layer can be strained. Energies have no zero-point, thermal or spin–orbit terms, and none is a barrier."], "members": [{"member": "F", "note": "Bonds cut: 1 Al–N. It had 3 of its 3 ligands already.", "r²SCAN+rVV10": 1.66, "RPBE": 0.95, "rev-vdW-DF2": 1.48, "HSE06": 1.37}, {"member": "Cl", "note": "Bonds cut: 3 Al–N, 1 N–H and 1 Cl–H. It had 1 of its 3 ligands, and took 2 from other atoms. With the rest in its lowest known form it would be 2.69 eV in r²SCAN+rVV10.", "r²SCAN+rVV10": 4.64, "RPBE": 3.97, "rev-vdW-DF2": 4.4, "HSE06": 4.48}, {"member": "Br", "note": "Bonds cut: 2 Al–N and 2 N–H. It had 1 of its 3 ligands, and took 2 from other atoms.", "r²SCAN+rVV10": 3.08, "RPBE": 2.35, "rev-vdW-DF2": 2.86, "HSE06": 2.85}], "agreement": {"margin": 0.03, "all methods": {"on_each_member's_sign": {"agree": 3, "disagree": 0}, "on_each_pair's_order": {"agree": 3, "disagree": 0}}, "RPBE against r²SCAN+rVV10": {"on_each_member's_sign": {"agree": 3, "disagree": 0}, "on_each_pair's_order": {"agree": 3, "disagree": 0}, "mean_difference": -0.703, "mean_absolute_difference_as_percent_of_the_mean_size": 22.5, "mean_absolute_difference_in_changes_between_members_as_percent_of_their_mean_size": 2.0}, "rev-vdW-DF2 against r²SCAN+rVV10": {"on_each_member's_sign": {"agree": 3, "disagree": 0}, "on_each_pair's_order": {"agree": 3, "disagree": 0}, "mean_difference": -0.213, "mean_absolute_difference_as_percent_of_the_mean_size": 6.8, "mean_absolute_difference_in_changes_between_members_as_percent_of_their_mean_size": 2.0}, "HSE06 against r²SCAN+rVV10": {"on_each_member's_sign": {"agree": 3, "disagree": 0}, "on_each_pair's_order": {"agree": 3, "disagree": 0}, "mean_difference": -0.227, "mean_absolute_difference_as_percent_of_the_mean_size": 7.2, "mean_absolute_difference_in_changes_between_members_as_percent_of_their_mean_size": 4.4}}}]}